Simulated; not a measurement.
{"material": "Ima2 Sr₂In₂O₅(100) on R-3m KYS₂(10-14)", "family": "junctions of semiconductors and insulators", "design": {"substrate": "KYS2", "film": "Sr2In2O5", "fit": 1}, "method": "One abrupt interface between two stoichiometric slabs in vacuum, at 0 K, with the film strained to the substrate. Indices are on the axes of each space group's standard setting. Each crystal was relaxed beforehand in r²SCAN+rVV10 in VASP. The learned potential PET-MAD ranked its faces and endings, and with D3 chose the arrangement, and but for magnetic metals and some other magnets set the film's thinning and inner displacements and each slab's far face, which DFT holds as they are. r²SCAN+rVV10 in our DFT code (PAW, 480 eV, dipole correction) relaxed up to 6 Å on each side of the interface, and the same atoms of each slab alone, for up to three pairs of endings. The values are those of the pair with the highest work of separation less the cost of its two cuts, which is the potential's less what the bare slabs gain in DFT. Band edges are those of the unstrained bulk crystals in HSE06, plus any spin–orbit shift from r²SCAN in VASP, lined up by the atoms' potentials in each slab's middle, and followed to the interface along any field there.", "check_against_measurements": {"summary": "The valence offsets were compared with published measurements on 103 pairs, whatever face was measured, and the conduction offsets on 40, many of them derived from measured gaps. They were 0.91 and 0.93 eV off (root mean square). Half of the valence offsets were within 0.38 eV, but 19 missed by over 1 eV, and the worst by 3.9 eV. Sorted afterwards, those with a face that is said to be made neutral by a partly filled plane, or with a warning of a field, did no better than predicting no change, and those with a gap of over 6 eV were about 1.2 eV off. The work and the dipole are unchecked. About a fifth of the library was added after this comparison: most of its magnets, ordered alloys and semimetals, every crystal of over 24 atoms, and those with Pr, Nd or a noble gas.", "properties": {"valence offset": {"bar": "missed, with a mean error in a change of 0.92 eV, against a bar of 0.35 and 1.76 for predicting no change", "least_change_taken_as_resolved": "0.95 eV"}, "conduction offset": {"bar": "missed, with a mean error in a change of 0.70 eV, against a bar of 0.35 and 1.42 for predicting no change", "least_change_taken_as_resolved": "0.95 eV"}}}, "known_limit": "Our DFT code often warns that a k-mesh, which is shifted off Γ, lacks the crystal's symmetry. For 107 bulk crystals with that warning, the HSE06 gaps were within 0.1 eV of VASP's. Its effect on the slabs is untested.", "warnings": ["Nothing tests how far the two crystals would react in time, or whether this interface could be grown. Other faces, endings or oxygen contents can give very different values."], "caution": "Some of these results are doubtful; see the notes after them.", "substrate": {"formula": "KYS2", "space_group": "R-3m", "lattice_lengths_A": [4.027, 4.027, 21.817], "face": "(10-14)", "cells_in_the_ending": 1, "outer_planes_before_relaxing": "KYS, S at 0.4 Å, KYS at 3.1 Å", "on_the_relaxed_bare_face": "each element's outermost atom lies at a depth of 0.0 Å for K, 0.0 Å for S and 0.4 Å for Y", "hse06_gap_eV": 3.25, "r2scan_rvv10_gap_without_spin_orbit_coupling_eV": 2.68, "spin_orbit_coupling_included": true, "bare_ionisation_energy_eV": 5.41, "bare_electron_affinity_eV": 2.16}, "film": {"formula": "Sr2In2O5", "space_group": "Ima2", "lattice_lengths_A": [15.853, 6.059, 5.819], "face": "(100)", "cells_in_the_ending": 1, "outer_planes_before_relaxing": "InO, O₂ at 1.8 Å, Sr₂ at 2.3 Å (the cut goes through a plane of In₂O₂, and leaves it partly filled, with InO)", "on_the_relaxed_bare_face": "each element's outermost atom lies at a depth of 0.0 Å for O, 0.1 Å for In and 1.8 Å for Sr", "note": "The lattice lengths are the unstrained crystal's, and the bare levels the strained film's.", "hse06_gap_eV": 2.3, "r2scan_rvv10_gap_without_spin_orbit_coupling_eV": 1.4, "spin_orbit_coupling_included": true, "bare_ionisation_energy_eV": 5.72, "bare_electron_affinity_eV": 3.43}, "fit": "2 cells of Sr₂In₂O₅(100) on 2 of KYS₂(10-14), with [011] along [1-210], in 69.5 Å² and 164 atoms; the film is strained by +3.4% and −4.6% in the plane and +1.0% along its normal", "values": {"valence_offset_eV": -0.28, "conduction_offset_eV": -1.23, "work_of_separation_J_per_m2": 1.34, "shortest_distance_across_A": 2.14, "interface_dipole_eV": 0.03, "alignment": "staggered (type II), with the lower conduction edge in Sr₂In₂O₅ and the higher valence edge in KYS₂"}, "standard_errors": {}, "definitions": {"valence_offset_eV": "The film's valence edge less the substrate's.", "conduction_offset_eV": "The film's conduction edge less the substrate's.", "work_of_separation_J_per_m2": "The energy to part the interface into two relaxed slabs, with the film still strained.", "shortest_distance_across_A": "The shortest distance between an atom of the substrate and one of the film.", "interface_dipole_eV": "How far joining raises the film's levels against the substrate's, from where a common vacuum level puts them."}, "search": ["the learned potential PET-MAD, with D3's dispersion, relaxed 32 placings, and has a work of separation of 1.39 J/m² for this one", "KYS₂ ends, before relaxing and in one cell of its face, in KYS, S at 0.4 Å, KYS at 3.1 Å", "Sr₂In₂O₅ ends, before relaxing and in one cell of its face, in InO, O₂ at 1.8 Å, Sr₂ at 2.3 Å (the cut goes through a plane of In₂O₂, and leaves it partly filled, with InO)"], "other_endings": [], "bonding": "shortest distance across 2.14 Å (O–Y, the film's atom first); contacts within 1.17 times their covalent radii and 0.7 Å of both atoms' shortest: O–Y 2.9 per nm² at 2.14–2.22 Å, In–S 2.9 per nm² at 2.42–2.46 Å, O–K 1.4 per nm² at 2.63 Å", "structure": {"cell_A": [[8.053, 0.0, 0.0], [0.0, 8.631, 0.0], [0.0, 0.0, 57.6]], "symbols": "S K Y S S K Y S S K Y S S K Y S S K Y S S K Y S S K Y S S K Y S S K Y S S K Y S S K Y S S K Y S S K Y S S K Y S In O O O Sr Sr O O In In O O Sr Sr O O In In O O O O Sr Sr O O In In O O Sr Sr O O In In O O O O Sr Sr O O In In O O Sr Sr O O In O In O O O Sr Sr O O In In O O Sr Sr O O In In O O O O Sr Sr O O In In O O Sr Sr O O In In O O O O Sr Sr O O In In O O Sr Sr O O In O", "substrate_atoms": 56, "positions_from_the_learned_potential_A": [[2.02, 8.44, 6.81], [0.01, 5.95, 6.82], [8.05, 1.54, 7.19], [2.01, 3.46, 7.16], [4.03, 1.66, 9.84], [2.02, 7.83, 9.91], [2.01, 3.58, 9.91], [8.05, 5.43, 10.09], [2.01, 3.56, 12.69], [0.0, 1.12, 12.87], [0.0, 5.43, 12.87], [2.01, 7.31, 13.05], [4.03, 5.43, 15.63], [2.01, 3.0, 15.8], [2.01, 7.31, 15.8], [0.0, 0.56, 15.98], [2.01, 7.31, 18.56], [0.0, 4.87, 18.74], [0.0, 0.56, 18.74], [2.01, 2.44, 18.92], [4.03, 0.55, 21.51], [2.03, 6.74, 21.56], [2.03, 2.45, 21.68], [8.05, 4.31, 21.83], [1.98, 2.39, 24.44], [0.05, 0.05, 24.68], [0.04, 4.24, 24.59], [2.1, 6.24, 24.46], [6.04, 8.44, 6.81], [4.03, 5.95, 6.82], [4.03, 1.54, 7.19], [6.04, 3.46, 7.16], [0.0, 1.66, 9.84], [6.04, 7.83, 9.91], [6.04, 3.58, 9.91], [4.03, 5.43, 10.09], [6.04, 3.56, 12.69], [4.03, 1.12, 12.87], [4.03, 5.43, 12.87], [6.04, 7.31, 13.05], [8.05, 5.43, 15.63], [6.04, 3.0, 15.8], [6.04, 7.31, 15.8], [4.03, 0.56, 15.98], [6.04, 7.31, 18.56], [4.03, 4.87, 18.74], [4.03, 0.56, 18.74], [6.04, 2.44, 18.92], [8.05, 0.56, 21.49], [6.03, 6.74, 21.68], [6.02, 2.45, 21.71], [4.03, 4.28, 21.89], [6.05, 2.44, 24.51], [4.01, 0.09, 24.64], [3.96, 4.21, 24.85], [5.98, 6.2, 24.76], [3.9, 6.37, 50.56], [3.28, 8.19, 50.79], [7.02, 0.93, 49.09], [5.6, 6.38, 49.35], [0.79, 4.34, 48.81], [1.11, 8.28, 49.14], [2.88, 8.31, 47.31], [0.59, 6.54, 47.5], [6.68, 1.78, 46.97], [6.56, 6.25, 47.12], [0.6, 1.61, 46.5], [6.28, 8.32, 46.69], [4.36, 8.26, 45.31], [0.5, 8.1, 45.28], [2.34, 6.57, 44.8], [7.03, 5.96, 44.81], [2.09, 1.86, 43.01], [6.55, 1.32, 43.01], [0.45, 0.53, 43.01], [5.39, 8.17, 43.01], [7.02, 5.96, 41.21], [2.33, 6.56, 41.22], [0.5, 8.11, 40.74], [4.36, 8.27, 40.72], [6.5, 8.25, 39.22], [0.5, 1.74, 39.35], [6.53, 6.09, 39.0], [6.53, 1.77, 39.01], [0.5, 6.05, 38.66], [2.46, 8.25, 38.8], [0.33, 8.26, 37.3], [0.5, 3.79, 37.28], [6.36, 6.57, 36.79], [7.03, 1.64, 36.8], [2.09, 6.18, 35.0], [2.52, 1.32, 35.0], [0.45, 4.85, 35.0], [1.36, 8.17, 35.0], [7.02, 1.64, 33.2], [6.36, 6.56, 33.21], [0.51, 3.82, 32.59], [0.27, 8.17, 32.77], [2.33, 8.25, 31.33], [0.46, 6.01, 31.37], [6.56, 1.81, 31.12], [6.54, 6.12, 30.93], [0.45, 2.01, 30.46], [6.69, 8.32, 30.7], [4.42, 8.2, 29.39], [0.8, 8.34, 29.3], [2.59, 6.46, 28.86], [0.28, 4.64, 26.77], [6.96, 6.26, 26.99], [0.46, 7.6, 27.04], [7.92, 2.05, 50.56], [7.31, 3.87, 50.79], [2.99, 5.24, 49.09], [1.58, 2.06, 49.35], [4.81, 0.03, 48.81], [5.13, 3.96, 49.14], [6.91, 4.0, 47.31], [4.61, 2.22, 47.5], [2.65, 6.1, 46.97], [2.53, 1.93, 47.12], [4.63, 5.93, 46.5], [2.25, 4.01, 46.69], [0.33, 3.95, 45.31], [4.53, 3.79, 45.28], [6.36, 2.25, 44.8], [3.0, 1.64, 44.81], [6.11, 6.18, 43.01], [2.52, 5.64, 43.01], [4.48, 4.85, 43.01], [1.36, 3.86, 43.01], [2.99, 1.64, 41.21], [6.36, 2.24, 41.22], [4.53, 3.79, 40.74], [0.34, 3.95, 40.72], [2.47, 3.94, 39.22], [4.52, 6.06, 39.35], [2.5, 1.77, 39.0], [2.5, 6.09, 39.01], [4.52, 1.73, 38.66], [6.49, 3.94, 38.8], [4.36, 3.95, 37.3], [4.53, 8.1, 37.28], [2.34, 2.25, 36.79], [3.0, 5.96, 36.8], [6.11, 1.86, 35.0], [6.55, 5.64, 35.0], [4.48, 0.53, 35.0], [5.39, 3.86, 35.0], [2.99, 5.96, 33.2], [2.33, 2.24, 33.21], [4.47, 8.04, 32.79], [4.36, 3.97, 32.68], [6.28, 3.95, 31.05], [4.57, 1.51, 31.36], [2.45, 6.08, 31.04], [2.54, 1.75, 31.03], [4.5, 6.24, 30.96], [2.63, 3.93, 30.72], [1.4, 3.26, 28.52], [4.52, 4.42, 29.12], [6.03, 6.25, 28.74], [2.74, 1.35, 28.9], [2.01, 6.08, 26.93], [3.4, 4.41, 26.9]], "relaxed_positions_A": [[2.02, 8.44, 6.81], [0.01, 5.95, 6.82], [8.05, 1.54, 7.19], [2.01, 3.46, 7.16], [4.03, 1.66, 9.84], [2.02, 7.83, 9.91], [2.01, 3.58, 9.91], [8.05, 5.43, 10.09], [2.01, 3.56, 12.69], [0.0, 1.12, 12.87], [0.0, 5.43, 12.87], [2.01, 7.31, 13.05], [4.03, 5.43, 15.63], [2.01, 3.0, 15.8], [2.01, 7.31, 15.8], [0.0, 0.56, 15.98], [2.01, 7.31, 18.56], [0.0, 4.87, 18.74], [0.0, 0.56, 18.74], [2.01, 2.44, 18.92], [4.03, 0.54, 21.51], [2.02, 6.73, 21.55], [2.03, 2.44, 21.68], [8.04, 4.3, 21.85], [1.97, 2.38, 24.45], [0.05, 0.04, 24.66], [0.04, 4.23, 24.6], [2.11, 6.23, 24.46], [6.04, 8.44, 6.81], [4.03, 5.95, 6.82], [4.03, 1.54, 7.19], [6.04, 3.46, 7.16], [0.0, 1.66, 9.84], [6.04, 7.83, 9.91], [6.04, 3.58, 9.91], [4.03, 5.43, 10.09], [6.04, 3.56, 12.69], [4.03, 1.12, 12.87], [4.03, 5.43, 12.87], [6.04, 7.31, 13.05], [8.05, 5.43, 15.63], [6.04, 3.0, 15.8], [6.04, 7.31, 15.8], [4.03, 0.56, 15.98], [6.04, 7.31, 18.56], [4.03, 4.87, 18.74], [4.03, 0.56, 18.74], [6.04, 2.44, 18.92], [8.05, 0.55, 21.5], [6.03, 6.74, 21.67], [6.02, 2.44, 21.7], [4.03, 4.28, 21.91], [6.05, 2.43, 24.55], [4.01, 0.09, 24.65], [3.96, 4.19, 24.85], [5.96, 6.2, 24.77], [3.91, 6.38, 50.55], [3.29, 8.2, 50.77], [7.03, 0.94, 49.07], [5.61, 6.39, 49.33], [0.79, 4.35, 48.79], [1.12, 8.29, 49.13], [2.89, 8.32, 47.3], [0.6, 6.55, 47.49], [6.69, 1.79, 46.96], [6.57, 6.26, 47.1], [0.61, 1.62, 46.48], [6.29, 8.34, 46.67], [4.37, 8.27, 45.29], [0.51, 8.11, 45.27], [2.34, 6.58, 44.79], [7.03, 5.97, 44.8], [2.1, 1.87, 43.0], [6.55, 1.33, 43.0], [0.46, 0.54, 43.0], [5.39, 8.19, 43.0], [7.03, 5.97, 41.2], [2.34, 6.57, 41.21], [0.51, 8.12, 40.72], [4.37, 8.28, 40.7], [6.51, 8.26, 39.2], [0.51, 1.75, 39.34], [6.54, 6.1, 38.99], [6.54, 1.78, 39.0], [0.51, 6.06, 38.65], [2.47, 8.26, 38.78], [0.34, 8.27, 37.28], [0.51, 3.8, 37.26], [6.37, 6.58, 36.78], [7.03, 1.65, 36.79], [2.1, 6.19, 34.99], [2.53, 1.33, 34.99], [0.46, 4.86, 34.99], [1.37, 8.19, 34.99], [7.03, 1.65, 33.19], [6.37, 6.57, 33.2], [0.51, 3.83, 32.58], [0.28, 8.17, 32.76], [2.33, 8.26, 31.33], [0.46, 6.01, 31.37], [6.56, 1.82, 31.11], [6.55, 6.12, 30.91], [0.45, 2.03, 30.43], [6.71, 8.33, 30.7], [4.42, 8.21, 29.37], [0.8, 8.35, 29.28], [2.59, 6.49, 28.85], [0.28, 4.65, 26.76], [6.96, 6.26, 26.97], [0.45, 7.6, 27.04], [7.93, 2.06, 50.55], [7.32, 3.88, 50.77], [3.0, 5.25, 49.07], [1.59, 2.07, 49.33], [4.82, 0.04, 48.79], [5.14, 3.97, 49.13], [6.91, 4.01, 47.3], [4.62, 2.23, 47.49], [2.66, 6.11, 46.96], [2.54, 1.94, 47.1], [4.63, 5.94, 46.48], [2.26, 4.02, 46.67], [0.34, 3.96, 45.29], [4.53, 3.8, 45.27], [6.37, 2.26, 44.79], [3.01, 1.65, 44.8], [6.12, 6.19, 43.0], [2.53, 5.65, 43.0], [4.49, 4.86, 43.0], [1.37, 3.87, 43.0], [3.0, 1.65, 41.2], [6.37, 2.26, 41.21], [4.54, 3.8, 40.72], [0.35, 3.96, 40.7], [2.48, 3.95, 39.2], [4.53, 6.07, 39.34], [2.51, 1.78, 38.99], [2.51, 6.1, 39.0], [4.53, 1.75, 38.65], [6.5, 3.95, 38.78], [4.37, 3.96, 37.28], [4.53, 8.11, 37.26], [2.34, 2.26, 36.78], [3.01, 5.97, 36.79], [6.12, 1.87, 34.99], [6.55, 5.65, 34.99], [4.49, 0.54, 34.99], [5.39, 3.87, 34.99], [3.0, 5.97, 33.19], [2.34, 2.26, 33.2], [4.47, 8.05, 32.77], [4.36, 3.97, 32.67], [6.27, 3.95, 31.05], [4.57, 1.5, 31.33], [2.45, 6.09, 31.01], [2.54, 1.75, 31.01], [4.5, 6.25, 30.94], [2.64, 3.94, 30.7], [1.43, 3.24, 28.47], [4.52, 4.41, 29.11], [6.04, 6.24, 28.74], [2.75, 1.33, 28.88], [2.01, 6.09, 26.91], [3.38, 4.39, 26.91]], "largest_force_eV_per_A": 0.049}, "notes_on_the_results": {"warnings": ["Alone, the slab of Sr₂In₂O₅ has states deep in its gap, as a face that isn't fully reconstructed does. Its bare levels, the dipole and the work may therefore be far from a real surface's, and so may the line-up where the crystals hardly bond.", "The joined cell has rearranged, moving an atom of O in Sr₂In₂O₅ by 4.7 Å, and another search could end elsewhere.", "Alone, the slab of Sr₂In₂O₅ has rearranged, moving an atom of In by 3.4 Å. Its bare levels are that slab's, and the work is measured against it."]}, "run_times": ["structure search with the learned potential PET-MAD and D3 (164 atoms): 514 s on 16 vCPUs (AMD EPYC).", "r²SCAN+rVV10 potentials and edges of a bulk crystal in our DFT code, 2 runs (4 to 18 atoms): 8 to 13 s each on 16 vCPUs (AMD EPYC, Intel Xeon).", "HSE06 band edges of a bulk crystal in our DFT code (4 atoms): 9 s on 16 vCPUs (AMD EPYC).", "HSE06 band edges of a bulk crystal in our DFT code (18 atoms): 15 s on 60 vCPUs (AMD EPYC).", "r²SCAN+rVV10 relaxation of a slab in our DFT code, 3 runs (56 to 164 atoms): 92 to 337 s each on 16 vCPUs (Intel Xeon).", "r²SCAN+rVV10 single point of a slab in our DFT code (164 atoms): 222 s on 60 vCPUs (Intel Xeon).", "r²SCAN+rVV10 single point of a slab in our DFT code, 2 runs (56 to 108 atoms): 53 to 124 s each on 16 vCPUs (Intel Xeon)."]}